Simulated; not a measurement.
{"series": "Wet etching by water, helped by HF, with 3 further water molecules: Si(GeH₃)–GeH₃, with H or OH on the centre", "what_changes": "the number of OH groups on the centre", "about": "These values are gathered from the members' own records, and the series may have further members that aren't given here. A pair of members is compared in the methods that have both. The methods disagree on it if two put it in opposite orders, each by more than any stated margin, and it's otherwise too close to tell if one is within that margin. Signs are counted likewise. A percentage is null where the mean size is within the margin. Agreement between methods doesn't show that they're right.", "quantities": [{"quantity": "the free-energy barrier at 25 °C, in kJ/mol, as the largest rise from the separate reactants, their complex or an intermediate", "methods_and_checks": ["Each cluster is a free molecule, whose name gives the bond that breaks after a dash, or as atoms 1 and 2 of its SMILES, and one step's rate isn't a film's etch rate. The functionals' values are def2-TZVPD single points by PySCF 2.15.1, in SMD water unless another continuum is named, on B3LYP-D4's structures, which a learned potential proposed, and with B3LYP-D4's vibrations. Any CCSD(T) is Psi4 1.11's DLPNO, with MP2's correction to the basis limit and ωB97M-V's solvation. The separate reactants are the cluster alone, and the etchant with its waters, each at 1 mol/L but for water, which is pure. Every method's barrier is along the path whose top is the lowest found by ωB97M-V, though it may start from a minimum beside that path, and every method's highest free energy is on that same path, which needn't be the lowest by the other methods. These calculations missed their check against measurements. ωB97M-V's barriers are 13 kJ/mol (17%) off on average for molecules in water, and order 49 of 53 clearly different pairs rightly, but its differences are about as far off as the measured ones are large. Against films' etch rates it's 27 kJ/mol (30%) off for Si, Ge and their compounds, and 44 (54%) too low for metals' oxides. It orders only 24 of 35 clear pairs of films rightly, and wrongly makes nitride faster than silica in dilute HF, and Ge slower than Si in H₂O₂.", "Water's own path also runs in such a bath, so a barrier above water's doesn't mean that this etchant slows the step."], "members": [{"member": "SiH₂(GeH₃)–GeH₃", "note": "Direct.", "ωB97M-V": 124.2, "PBE0-D3(BJ)": 122.5, "r²SCAN-D4": 117.5, "LC-ωPBE-D3(BJ)": 135.8, "ωB97M-V in C-PCM": 136.2}, {"member": "Si(GeH₃)(OH)₂–GeH₃", "note": "Direct.", "ωB97M-V": 85.8, "PBE0-D3(BJ)": 81.5, "r²SCAN-D4": 73.0, "LC-ωPBE-D3(BJ)": 100.0, "ωB97M-V in C-PCM": 90.3}], "agreement": {"margin": 4.0, "all methods": {"on_each_member's_sign": {"agree": 2, "disagree": 0}, "on_each_pair's_order": {"agree": 1, "disagree": 0}}, "PBE0-D3(BJ) against ωB97M-V": {"on_each_member's_sign": {"agree": 2, "disagree": 0}, "on_each_pair's_order": {"agree": 1, "disagree": 0}, "mean_difference": -3.0, "mean_absolute_difference_as_percent_of_the_mean_size": 2.9, "mean_absolute_difference_in_changes_between_members_as_percent_of_their_mean_size": 6.8}, "r²SCAN-D4 against ωB97M-V": {"on_each_member's_sign": {"agree": 2, "disagree": 0}, "on_each_pair's_order": {"agree": 1, "disagree": 0}, "mean_difference": -9.75, "mean_absolute_difference_as_percent_of_the_mean_size": 9.3, "mean_absolute_difference_in_changes_between_members_as_percent_of_their_mean_size": 15.9}, "LC-ωPBE-D3(BJ) against ωB97M-V": {"on_each_member's_sign": {"agree": 2, "disagree": 0}, "on_each_pair's_order": {"agree": 1, "disagree": 0}, "mean_difference": 12.9, "mean_absolute_difference_as_percent_of_the_mean_size": 12.3, "mean_absolute_difference_in_changes_between_members_as_percent_of_their_mean_size": 6.8}, "ωB97M-V in C-PCM against ωB97M-V": {"on_each_member's_sign": {"agree": 2, "disagree": 0}, "on_each_pair's_order": {"agree": 1, "disagree": 0}, "mean_difference": 8.25, "mean_absolute_difference_as_percent_of_the_mean_size": 7.9, "mean_absolute_difference_in_changes_between_members_as_percent_of_their_mean_size": 19.5}}}, {"quantity": "the path's highest free energy above the separate reactants at 25 °C, in kJ/mol", "methods_and_checks": ["Each cluster is a free molecule, whose name gives the bond that breaks after a dash, or as atoms 1 and 2 of its SMILES, and one step's rate isn't a film's etch rate. The functionals' values are def2-TZVPD single points by PySCF 2.15.1, in SMD water unless another continuum is named, on B3LYP-D4's structures, which a learned potential proposed, and with B3LYP-D4's vibrations. Any CCSD(T) is Psi4 1.11's DLPNO, with MP2's correction to the basis limit and ωB97M-V's solvation. The separate reactants are the cluster alone, and the etchant with its waters, each at 1 mol/L but for water, which is pure. Every method's barrier is along the path whose top is the lowest found by ωB97M-V, though it may start from a minimum beside that path, and every method's highest free energy is on that same path, which needn't be the lowest by the other methods. These calculations missed their check against measurements. ωB97M-V's barriers are 13 kJ/mol (17%) off on average for molecules in water, and order 49 of 53 clearly different pairs rightly, but its differences are about as far off as the measured ones are large. Against films' etch rates it's 27 kJ/mol (30%) off for Si, Ge and their compounds, and 44 (54%) too low for metals' oxides. It orders only 24 of 35 clear pairs of films rightly, and wrongly makes nitride faster than silica in dilute HF, and Ge slower than Si in H₂O₂.", "Water's own path also runs in such a bath, so a barrier above water's doesn't mean that this etchant slows the step."], "members": [{"member": "SiH₂(GeH₃)–GeH₃", "ωB97M-V": 124.2, "PBE0-D3(BJ)": 122.5, "r²SCAN-D4": 117.5, "LC-ωPBE-D3(BJ)": 135.8, "ωB97M-V in C-PCM": 136.2}, {"member": "Si(GeH₃)(OH)₂–GeH₃", "ωB97M-V": 85.8, "PBE0-D3(BJ)": 81.5, "r²SCAN-D4": 73.0, "LC-ωPBE-D3(BJ)": 100.0, "ωB97M-V in C-PCM": 90.3}], "agreement": {"margin": 4.0, "all methods": {"on_each_member's_sign": {"agree": 2, "disagree": 0}, "on_each_pair's_order": {"agree": 1, "disagree": 0}}, "PBE0-D3(BJ) against ωB97M-V": {"on_each_member's_sign": {"agree": 2, "disagree": 0}, "on_each_pair's_order": {"agree": 1, "disagree": 0}, "mean_difference": -3.0, "mean_absolute_difference_as_percent_of_the_mean_size": 2.9, "mean_absolute_difference_in_changes_between_members_as_percent_of_their_mean_size": 6.8}, "r²SCAN-D4 against ωB97M-V": {"on_each_member's_sign": {"agree": 2, "disagree": 0}, "on_each_pair's_order": {"agree": 1, "disagree": 0}, "mean_difference": -9.75, "mean_absolute_difference_as_percent_of_the_mean_size": 9.3, "mean_absolute_difference_in_changes_between_members_as_percent_of_their_mean_size": 15.9}, "LC-ωPBE-D3(BJ) against ωB97M-V": {"on_each_member's_sign": {"agree": 2, "disagree": 0}, "on_each_pair's_order": {"agree": 1, "disagree": 0}, "mean_difference": 12.9, "mean_absolute_difference_as_percent_of_the_mean_size": 12.3, "mean_absolute_difference_in_changes_between_members_as_percent_of_their_mean_size": 6.8}, "ωB97M-V in C-PCM against ωB97M-V": {"on_each_member's_sign": {"agree": 2, "disagree": 0}, "on_each_pair's_order": {"agree": 1, "disagree": 0}, "mean_difference": 8.25, "mean_absolute_difference_as_percent_of_the_mean_size": 7.9, "mean_absolute_difference_in_changes_between_members_as_percent_of_their_mean_size": 19.5}}}]}